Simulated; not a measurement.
{"formula": "Ce2ONSe", "space_group": "P3m1", "property": "Bader charges", "method": {"name": "r²SCAN, with Bader's analysis of the density", "program": "our DFT code", "known_error": "In our tests on over 100 crystals, our DFT code's and VASP's mean charges of an element differed by 0.01 e in the median, and by about 0.3 e at most, in perchlorates, where our DFT code's match a calculation with all the electrons."}, "notes": ["A Bader charge is not an oxidation state: in a salt it's usually smaller, and in an alloy it also counts how the atoms share the space.", "Our own script averages the atoms' charges, and gives any maximum of the density on a bond between two like atoms of a non-metal or metalloid to those atoms.", "Electrons between the atoms, as in an electride, count as an atom's unless the density has a maximum there.", "The remaining notes are on the crystal's structure and ground state.", "r²SCAN leaves the 4f electron of trivalent Ce at the Fermi level, which can make an insulator a metal. A partly filled 4f shell has several states in r²SCAN, and a calculation can end in one that is up to 0.1 eV per atom above the lowest.", "r²SCAN can give a metal moments that are too large, or that the real one lacks, and can choose the wrong order."], "caution": "The crystal's structure or ground state is in some doubt; see the notes after the results.", "values": {"mean_charges_e": {"Ce": 2.03, "O": -1.3, "N": -1.56, "Se": -1.2}, "mean_basin_volumes_Å3": {"Ce": 18.2, "O": 13.4, "N": 15.8, "Se": 30.3}}, "structure": {"cell": {"a": 3.974, "c": 7.009}, "sites": [["Ce", "1a", 0, 0, 0], ["Ce", "1b", "1/3", "2/3", 0.4104], ["O", "1a", 0, 0, 0.335], ["N", "1b", "1/3", "2/3", 0.0858], ["Se", "1c", "2/3", "1/3", 0.7038]], "relaxed_in": "r²SCAN", "starting_structure": "a guess, made by putting other elements into another crystal's structure, and relaxing or resizing it with learned potentials"}, "ground_state": {"method": "r²SCAN", "program": "our DFT code", "energy_above_hull_meV_per_atom": 0, "magnetic_order": "ferromagnetic", "kind_of_order_is_decided_in_this_method": false}, "notes_on_the_results": {"notes": ["The remaining notes are on the crystal's structure and ground state.", "The magnetic order is undecided, since the lowest states are too close to rank with confidence."]}, "run_times": {"this_property": ["Our DFT code, r²SCAN single point with Bader charges (5 atoms, 1,176 k-points, spin-polarised): 4.2 min on 4 vCPUs (Intel Xeon)."]}}